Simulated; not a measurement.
{"reaction": "Ru(dmbd)(CO)2 + Si(CH3)(OSiH3)3 → Ru(Si(OSiH3)3)(dmbd)(CH3)(CO)2", "site": "Si(CH3)(OSiH3)3 stands for a methyl. The surface is a low-k SiOCH.", "fragment": "Ru(dmbd)(CO)2 is a fragment of the precursor Ru(dmbd)(CO)3, and the cost of making it is left out.", "what": "Oxidative addition. It breaks Si–C, and makes Ru–Si and Ru–C.", "abbreviations": {"dmbd": "2,3-dimethylbutadiene, C6H10"}, "about": "In area-selective deposition, unwanted growth often starts at a few sites or flaws of the surface that should stay bare. This is one first reaction at such a site, of a precursor, a fragment of one, an inhibitor, a co-reactant or a by-product. The second reactant is a small molecule that stands for one site of a surface, and its other groups only cap the bonds that would go on into the solid. It's free in the gas, so it lacks the solid's stiffness, crowding and neighbouring sites, and a cap that bends round and binds can set a value or a trend. Each molecule is taken as a monomer, though some dimerise, as many of Al's do. The entropies and rates are those of two free molecules, so they don't give a chance of sticking to a surface. The reaction was listed by rule, so the same pair may react faster in another way, and its molecules may never have been made. A complex may be held by a cap, and needn't be the lowest. Formulas show which atoms were joined at the start, and no multiple bonds.", "method": {"program": "PySCF 2.15.1, in Gaussian basis sets with density fitting. Elements beyond Kr have scalar-relativistic core potentials, and lighter ones no relativity.", "search": "The learned potential OrbMol-v2 searched each molecule's shapes, conformers and spins. It sought the path from random guesses with the bonds half made, and by drawing the free molecules together, and followed each saddle down on both sides. Isomers of one complex are taken to interconvert freely.", "structures": "The lowest few forms of each molecule and the lowest path's saddles were relaxed in ωB97X-D3(BJ), in def2-TZVP with def2-SVP on C and H. So were that path's intermediates, and the reactants' complex and the deepest one where the potential binds them by over 34 kJ/mol, in one whole spin. That functional also gave the harmonic vibrations (by finite differences), the dipoles, the Mayer bond orders and the Hirshfeld charges, whose free atoms are spherical, spin-restricted Hartree–Fock ones.", "energies": "Single points on those structures in def2-TZVPD, with no counterpoise correction. ωB97M-V is the main method, and each molecule has the spin that is lowest in it. Open shells are unrestricted, and so is a singlet saddle, pair's complex or molecule with a partly filled d shell, where ωB97X-D3(BJ) finds that lower. Those states were tested for stability only in that functional, from which the others start. The d⁰ molecules of Cr, Ru and Os were tested too, unless a doubt says otherwise, but are taken as open shells only where all four functionals prefer that by 8 kJ/mol or more, since exact exchange favours it. Other singlet molecules are restricted and untested. r²SCAN has no exact exchange, and usually puts barriers too low. Spin–orbit coupling is left out, but for the levels of free O, OH and halogen atoms, which are from separate first-order PBE0 runs in our DFT code.", "thermal_terms": "Ideal gases at 1 bar, of rigid rotors with unscaled harmonic vibrations, each in one conformer. The entropy of modes under about 100 cm⁻¹ is damped by Grimme's formula. All the methods share these terms.", "rates": "Transition-state theory from the free reactants over each saddle, with Eckart's tunnelling. That is in series with their meeting, as hard spheres 5 Å across, and with the products' parting, by detailed balance with such a meeting (or for a single product, with its falling apart at kT/h). They're forward rates, in the limit of high pressure, with any complex in a steady state. An error of 10 kJ/mol changes one eightfold at 300 °C. The shared entropies' error can be tenfold too, and isn't in the spread."}, "known_errors": ["Against measurements on small molecules, ωB97M-V missed three of our five marks. Its reaction enthalpies are off by 7 kJ/mol on average (8%) in 27 cases with no transition metal, which passed, and by 20 (24%) in 14 with one, which missed. Its 16 rates of abstraction are off threefold on average, which passed. Its 12 other rates are off twentyfold, and their changes between like cases by 106%, which missed. The worst are its only two of transition metals: Ti(NMe2)4 with NH3 is ten million times too slow, for no known reason, and Fe(CO)4 with H2, which changes spin, 20,000 times too fast. Its 20 activation energies are off by 7 kJ/mol (42%), which missed. In that order CCSD(T), which lacks that Ti case, is off by 6%, 16%, elevenfold, eightfold and 21%. Four more cases have no calculated rate. Nearly all the rates are of silanes and germanes, and none is of Mo, W, Ru, Rh or Ir, nor of an exchange between centres, a silylation, an addition to an oxo or a transfer of O.", "In 47 random cases with a rate, most of them small, a separate search from other random starts gave one over ten times higher in 1 (2%), by 300,000 times, and over ten times lower in 2.", "DFT refines only the potential's lowest saddle for a stage, unless that fails. ", "No site's model was checked against a measurement on a surface. So a small difference between two sites may be chance."], "molecules": {"Ru(dmbd)(CO)2": {"spin": "singlet", "charges_e": ["Ru +0.30"], "dipole_D": 3.22, "symmetry_number": 1}, "Si(CH3)(OSiH3)3": {"spin": "singlet", "reacting_bonds": ["Si–C 1.84 Å, order 1.22"], "charges_e": ["Si +0.57"], "dipole_D": 0.15, "symmetry_number": 3}, "Ru(Si(OSiH3)3)(dmbd)(CH3)(CO)2": {"search": "This form is from a further search, which started from a like molecule's form. It's 14 kJ/mol under the first search's in ωB97M-V, from which the path was sought.", "spin": "singlet", "reacting_bonds": ["Ru–Si 2.38 Å, order 0.78", "Ru–C 2.19 Å, order 0.88"], "charges_e": ["Ru +0.30"], "dipole_D": 3.83, "symmetry_number": 1}}, "the_parted_bond_in_the_product": "Si–C 4.45 Å, order 0.02", "reaction_enthalpy_at_298_K_kJ_mol": {"ωB97M-V": -29.2, "PW6B95-D3(BJ)": -16.7, "PBE0-D3(BJ)": -22.2, "r²SCAN-D4": -16.9, "range": "12.5 kJ/mol, 59% of their mean size", "signs": "agree"}, "of_which_zero_point_kJ_mol": 8.8, "reaction_entropy_at_298_K_J_mol_K": -217.5, "ωB97M-V_reaction_free_energy_at_1_bar_kJ_mol": {"100 °C": 52.2, "200 °C": 74.0, "300 °C": 95.7, "400 °C": 117.2}, "paths": [{"whole_spin": "singlet", "tries": 248, "path": "The lowest found. A lower one may exist.", "stages": [{"saddle_between": "the reactants' complex and the product, by descents on the potential, whose saddle is like this one", "imaginary_mode_cm-1": "164i", "enthalpy_over_the_free_reactants_at_298_K_kJ_mol": {"ωB97M-V": 25.4, "PW6B95-D3(BJ)": 27.2, "PBE0-D3(BJ)": 30.8, "r²SCAN-D4": 35.3, "range": "9.9 kJ/mol, 33% of their mean size", "signs": "agree"}, "of_which_zero_point_kJ_mol": 7.9, "entropy_at_298_K_J_mol_K": -239.3, "parting": ["Si–C 1.99 Å, order 0.77"], "forming": ["Ru–Si 2.58 Å, order 0.46", "Ru–C 2.40 Å, order 0.37"], "charge_on_the_first_reactants_atoms_e": 0.18, "structure_Å": "Ru 0.00 0.00 0.00; C 1.44 0.69 -1.37; H 2.46 0.90 -1.04; H 1.04 1.49 -2.00; C 1.16 -0.69 -1.73; C 2.28 -1.70 -1.82; H 2.98 -1.59 -0.98; H 1.92 -2.74 -1.84; H 2.84 -1.52 -2.76; C -0.21 -0.99 -1.96; C -1.12 0.13 -1.84; H -2.18 -0.12 -1.86; H -0.88 1.07 -2.36; C -0.71 -2.38 -2.24; H -0.12 -3.16 -1.75; H -0.69 -2.56 -3.33; H -1.76 -2.48 -1.92; C 1.38 -0.14 1.31; O 2.28 -0.12 2.01; C -0.52 1.74 0.64; O -0.76 2.82 0.92; C -1.94 -1.10 0.87; H -2.52 -1.58 0.07; H -2.19 -0.03 0.87; H -2.31 -1.43 1.85; Si -0.36 -2.25 1.21; O -1.22 -3.64 0.93; Si -2.64 -4.32 1.35; H -3.67 -4.04 0.31; H -3.12 -3.78 2.65; H -2.46 -5.79 1.46; O 1.10 -2.83 0.69; Si 1.60 -4.39 0.59; H 3.08 -4.38 0.48; H 1.20 -5.18 1.78; H 1.05 -5.04 -0.63; O -0.20 -2.05 2.83; Si 0.72 -2.75 4.00; H 0.74 -1.84 5.17; H 2.11 -2.97 3.52; H 0.13 -4.05 4.39"}], "lowest_complexes_found": [{"what": "the reactants' complex", "enthalpy_over_the_free_reactants_at_298_K_kJ_mol": {"ωB97M-V": -130.0, "PW6B95-D3(BJ)": -119.7, "PBE0-D3(BJ)": -129.9, "r²SCAN-D4": -122.5, "range": "10.3 kJ/mol, 8% of their mean size", "signs": "agree"}, "entropy_at_298_K_J_mol_K": -219.2, "parting": ["Si–C 1.84 Å, order 1.24"], "forming": ["Ru–Si 4.34 Å, order 0.00", "Ru–C 5.38 Å, order 0.00"], "other_bonds_between_the_two": ["Ru–Si 2.40 Å, order 0.71", "Ru–H 1.64 Å, order 0.55"], "charge_on_the_first_reactants_atoms_e": 0.2}]}], "rates": {"°C": [100, 200, 300, 400], "log10_rate_constant_cm3_per_molecule_and_s": {"ωB97M-V": [-22.4, -21.4, -20.8, -20.2], "PW6B95-D3(BJ)": [-22.7, -21.6, -20.9, -20.4], "PBE0-D3(BJ)": [-23.2, -22.0, -21.2, -20.7], "r²SCAN-D4": [-23.8, -22.5, -21.7, -21.0], "range": [1.4, 1.1, 0.9, 0.8]}, "ωB97M-V_log10_chance_per_collision": [-12.8, -11.8, -11.2, -10.7], "ωB97M-V_limited_at_300_°C_by": "a saddle", "ωB97M-V_tunnelling_factor_at_the_highest_saddle": [1.0, 1.0, 1.0, 1.0]}, "doubts": ["Some of these results are doubtful; see the notes after them."], "notes_on_the_results": {"doubts": ["On the potential the singlet saddle's descent towards the products stops in a strained form, about 24 kJ/mol over them. The way between the two wasn't sought, so the barrier may be higher.", "The product's values are for its lowest isomer, whose new ligands are 155° apart. The path may end in a higher isomer that has them side by side, and no way between the two was sought."]}, "run_times": ["search over shapes, conformers and spins, with the learned potential OrbMol-v2, 2 runs (20 to 21 atoms): 109 to 119 s each on 4 vCPUs (AMD EPYC).", "ωB97X-D3(BJ) relaxations and vibrations, and single points in four functionals, in PySCF (21 atoms): 2,797 s on 8 vCPUs (AMD EPYC).", "ωB97X-D3(BJ) relaxations and vibrations, and single points in four functionals, in PySCF (20 atoms): 697 s on 16 vCPUs (AMD EPYC).", "search over shapes, conformers and spins, with the learned potential OrbMol-v2 (41 atoms): 513 s on 16 vCPUs (AMD EPYC).", "ωB97X-D3(BJ) relaxations and vibrations, and single points in four functionals, in PySCF, 2 runs (41 atoms): 24,411 to 40,364 s each on 32 vCPUs (AMD EPYC, Intel Xeon).", "search for a reaction's path, with the learned potential OrbMol-v2, 2 runs (41 atoms): 4,382 to 4,941 s each on 16 vCPUs (AMD EPYC).", "ωB97X-D3(BJ) saddle search and vibrations, and single points in four functionals, in PySCF (41 atoms): 13,121 s on 32 vCPUs (Intel Xeon).", "ωB97X-D3(BJ) relaxation of a complex, its vibrations, and single points in four functionals, in PySCF (41 atoms): 26,408 s on 32 vCPUs (AMD EPYC)."]}